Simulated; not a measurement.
{"formula": "In2GeF6", "space_group": "P-3m1", "property": "orbital make-up of the electronic states", "method": {"name": "r²SCAN, with Löwdin's projections of the states", "program": "our DFT code", "known_error": "In our tests on 61 crystals, our DFT code and VASP agreed within 0.05 eV on a centre and 1 point on a share nine times in ten, but another choice of orbitals often changes a share by 10 to 60% of itself, and typically moves a centre by 0.1 eV, or by 0.3 for an early metal's d and 0.7 for a metal's p."}, "notes": ["Our DFT code projects the states on free atoms' orbitals, made orthogonal by Löwdin's method, and our own script averages over energy, so counts and shares are approximate.", "A shell's centre is the mean energy of the middle 80% of its filled states, over all its element's atoms, and its marks are the means around their 10% and 90% points. Its count includes its share of the bonds, so a formally empty shell has one too.", "What a shell has below the lowest energy that is counted, as in the 2s bands of N, O and F, is left out, so its count can be short.", "Energies are from the valence-band top, and states are counted down to −12 eV, or −17 for In 5s and Ge 4s. A shell may have gaps between its marks, so its centre is a mean and needn't be a level. Weight in a distant band can pull a mark far out, and the centre too.", "The shares of the highest filled and the lowest empty state are means over any states that are degenerate with them. Those within 0.3 eV can differ, since a flatter band nearby can outweigh that state.", "The rest of the states lies in shells that aren't named, such as most elements' outer s, or in no orbital, as between the atoms.", "These states are calculated without spin–orbit coupling, which would split In 5p.", "The remaining notes are on the crystal's structure and ground state.", "The gap of a halide in r²SCAN is typically 25 to 35% too narrow, by our tests."], "structure": {"cell": {"a": 5.814, "c": 4.88}, "sites": [["In", "2d", "1/3", "2/3", 0.3021], ["Ge", "1a", 0, 0, 0], ["F", "6i", 0.1482, 0.8518, 0.7907]], "relaxed_in": "r²SCAN", "starting_structure": "a guess, made by putting other elements into another crystal's structure, and relaxing or resizing it with learned potentials"}, "values": {"filled_shells": {"In 5s": {"electrons_per_atom": 1.8, "centre_eV": -0.82, "lower_mark_eV": -4.6, "upper_mark_eV": 0.0}, "In 5p": {"electrons_per_atom": 0.4, "centre_eV": -3.83, "lower_mark_eV": -5.5, "upper_mark_eV": -0.7}, "Ge 4s": {"electrons_per_atom": 0.5, "centre_eV": -8.65, "lower_mark_eV": -8.8, "upper_mark_eV": -8.6}, "Ge 4p": {"electrons_per_atom": 0.7, "centre_eV": -5.93, "lower_mark_eV": -6.1, "upper_mark_eV": -5.1}, "F 2p": {"electrons_per_atom": 5.6, "centre_eV": -3.92, "lower_mark_eV": -6.2, "upper_mark_eV": -2.7}}, "shares_within_0.3_eV_of_the_valence_band_top_percent": {"In 5s": 80, "F 2p": 17, "In 5p": 2, "the rest": 1}, "shares_within_0.3_eV_of_the_conduction_band_bottom_percent": {"In 5p": 72, "F 2p": 9, "Ge 4s": 5, "In 5s": 1, "the rest": 13}, "shares_of_the_highest_filled_state_percent": {"In 5s": 80, "F 2p": 17, "In 5p": 2, "the rest": 1}, "shares_of_the_lowest_empty_state_percent": {"In 5p": 73, "F 2p": 8, "Ge 4s": 5, "the rest": 14}}, "ground_state": {"method": "r²SCAN", "program": "our DFT code", "energy_above_hull_meV_per_atom": 163, "magnetic_order": "none"}, "run_times": {"this_property": ["Our DFT code, r²SCAN single point with density of states (9 atoms, 5×5×5 k-mesh, 1,452-point k-mesh for the density of states): 7 s on 16 vCPUs (AMD EPYC)."]}}